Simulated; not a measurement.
{"reaction": "CrO2Cl2 + AlH3 → CrH(O)2Cl + AlH2Cl", "what": "Exchange of ligands in the gas: Cl on Cr changes places with H on the Al of AlH3.", "about": "One reaction of two uncharged molecules in the gas. The first is a precursor for atomic layer or chemical vapour deposition, a fragment of one or the product of its earlier exchanges, and the other a co-reactant, etchant, by-product or radical that it may meet. Such reactions run where doses overlap, and are only analogues of those on a surface. The reaction was listed by rule, so the same pair may react faster in another way, and its molecules may never have been made. Each is taken as a monomer, though some, such as BH3 and many of Al's, dimerise. Formulas show which atoms are joined, and no multiple bonds.", "method": {"program": "PySCF 2.15.1, in Gaussian basis sets with density fitting. Elements beyond Kr have scalar-relativistic core potentials, and lighter ones no relativity.", "search": "The learned potential OrbMol-v2 searched each molecule's shapes, conformers and spins. It sought the path from random guesses with the bonds half made, and by drawing the free molecules together, and followed each saddle down on both sides. Isomers of one complex are taken to interconvert freely.", "structures": "The lowest few forms of each molecule and the lowest path's saddles were relaxed in ωB97X-D3(BJ), in def2-TZVP with def2-SVP on C and H. So were that path's intermediates, and the reactants' complex and the deepest one where the potential binds them by over 34 kJ/mol, in one whole spin. That functional also gave the harmonic vibrations (by finite differences), the dipoles, the Mayer bond orders and the Hirshfeld charges, whose free atoms are spherical, spin-restricted Hartree–Fock ones.", "energies": "Single points on those structures in def2-TZVPD, with no counterpoise correction. ωB97M-V is the main method, and each molecule has the spin that is lowest in it. Open shells are unrestricted, and so is a singlet saddle, pair's complex or molecule with a partly filled d shell, where ωB97X-D3(BJ) finds that lower. Those states were tested for stability only in that functional, from which the others start. The d⁰ molecules of Cr, Ru and Os were tested too, unless a doubt says otherwise, but are taken as open shells only where all four functionals prefer that by 8 kJ/mol or more, since exact exchange favours it. Other singlet molecules are restricted and untested. r²SCAN has no exact exchange, and usually puts barriers too low. Spin–orbit coupling is left out, but for the levels of free O, OH and halogen atoms, which are from separate first-order PBE0 runs in our DFT code.", "CCSD(T)": "On restricted Hartree–Fock orbitals with a frozen core, in def2-TZVPP, plus MP2's change on going to def2-QZVPP. It isn't extrapolated to a complete basis. Transition metals' outer s and p shells, and the d shells of Ga to Br and In to I, are correlated in these valence bases with no counterpoise correction, which overbinds their saddles and complexes (by up to 26 kJ/mol, or 39%, in a few tests in MP2).", "thermal_terms": "Ideal gases at 1 bar, of rigid rotors with unscaled harmonic vibrations, each in one conformer. The entropy of modes under about 100 cm⁻¹ is damped by Grimme's formula. All the methods share these terms.", "rates": "Transition-state theory from the free reactants over each saddle, with Eckart's tunnelling. That is in series with their meeting, as hard spheres 5 Å across, and with the products' parting, by detailed balance with such a meeting (or for a single product, with its falling apart at kT/h). They're forward rates, in the limit of high pressure, with any complex in a steady state. An error of 10 kJ/mol changes one eightfold at 300 °C. The shared entropies' error can be tenfold too, and isn't in the spread."}, "known_errors": ["Against measurements on small molecules, ωB97M-V missed three of our five marks. Its reaction enthalpies are off by 7 kJ/mol on average (8%) in 27 cases with no transition metal, which passed, and by 20 (24%) in 14 with one, which missed. Its 16 rates of abstraction are off threefold on average, which passed. Its 12 other rates are off twentyfold, and their changes between like cases by 106%, which missed. The worst are its only two of transition metals: Ti(NMe2)4 with NH3 is ten million times too slow, for no known reason, and Fe(CO)4 with H2, which changes spin, 20,000 times too fast. Its 20 activation energies are off by 7 kJ/mol (42%), which missed. In that order CCSD(T), which lacks that Ti case, is off by 6%, 16%, elevenfold, eightfold and 21%. Four more cases have no calculated rate. Nearly all the rates are of silanes and germanes, and none is of Mo, W, Ru, Rh or Ir, nor of an exchange between centres, a silylation, an addition to an oxo or a transfer of O.", "In 47 random cases with a rate, most of them small, a separate search from other random starts gave one over ten times higher in 1 (2%), by 300,000 times, and over ten times lower in 2.", "DFT refines only the potential's lowest saddle for a stage, unless that fails. "], "molecules": {"CrO2Cl2": {"spin": "singlet", "reacting_bonds": ["Cr–Cl 2.11 Å, order 1.05"], "charges_e": ["Cr +0.70"], "dipole_D": 0.34, "symmetry_number": 2}, "AlH3": {"spin": "singlet", "reacting_bonds": ["Al–H 1.59 Å, order 0.95"], "charges_e": ["Al +0.49"], "dipole_D": 0.0, "symmetry_number": 6}, "CrH(O)2Cl": {"spin": "singlet", "reacting_bonds": ["Cr–H 1.55 Å, order 0.83"], "charges_e": ["Cr +0.69"], "dipole_D": 0.98, "symmetry_number": 1}, "AlH2Cl": {"spin": "singlet", "reacting_bonds": ["Al–Cl 2.10 Å, order 1.18"], "charges_e": ["Al +0.52"], "dipole_D": 1.3, "symmetry_number": 2}}, "reaction_enthalpy_at_298_K_kJ_mol": {"ωB97M-V": -89.7, "PW6B95-D3(BJ)": -74.0, "PBE0-D3(BJ)": -71.7, "r²SCAN-D4": -57.4, "CCSD(T)": -81.2, "range": "32.3 kJ/mol, 43% of their mean size", "signs": "agree"}, "of_which_zero_point_kJ_mol": 3.9, "reaction_entropy_at_298_K_J_mol_K": 25.1, "ωB97M-V_reaction_free_energy_at_1_bar_kJ_mol": {"100 °C": -99.0, "200 °C": -101.5, "300 °C": -104.0, "400 °C": -106.4}, "paths": [{"whole_spin": "singlet", "tries": 240, "path": "The lowest found. A lower one may exist.", "stages": [{"saddle_between": "the reactants' complex and the products' complex, by descents in DFT", "imaginary_mode_cm-1": "113i", "enthalpy_over_the_free_reactants_at_298_K_kJ_mol": {"ωB97M-V": -15.8, "PW6B95-D3(BJ)": -20.7, "PBE0-D3(BJ)": -20.7, "r²SCAN-D4": -23.2, "CCSD(T)": -15.7, "range": "7.5 kJ/mol, 39% of their mean size", "signs": "agree"}, "of_which_zero_point_kJ_mol": 6.4, "entropy_at_298_K_J_mol_K": -136.6, "parting": ["Cr–Cl 2.17 Å, order 0.88", "Al–H 1.60 Å, order 0.87"], "forming": ["Cr–H 2.79 Å, order 0.08", "Al–Cl 2.54 Å, order 0.29"], "charge_on_the_first_reactants_atoms_e": 0.18, "structure_Å": "Cr 0.00 0.00 0.00; Cl 0.31 0.88 1.88; Cl -1.81 -1.18 0.23; O 1.23 -0.84 -0.34; O -0.15 1.12 -1.02; Al -1.96 -1.59 -2.27; H -2.37 -3.12 -2.19; H -0.41 -1.23 -2.46; H -3.01 -0.46 -2.61"}], "lowest_complexes_found": [{"what": "the products' complex", "enthalpy_over_the_free_reactants_at_298_K_kJ_mol": {"ωB97M-V": -228.8, "PW6B95-D3(BJ)": -213.4, "PBE0-D3(BJ)": -216.0, "r²SCAN-D4": -192.0, "range": "36.8 kJ/mol, 17% of their mean size", "signs": "agree"}, "entropy_at_298_K_J_mol_K": -134.5, "parting": ["Cr–Cl 4.05 Å, order 0.00", "Al–H 3.12 Å, order 0.00"], "forming": ["Cr–H 1.54 Å, order 0.72", "Al–Cl 2.08 Å, order 1.22"], "other_bonds_between_the_two": ["Cr–Al 2.81 Å, order 0.27", "Cr–H 1.65 Å, order 0.54", "Cl–Al 2.19 Å, order 0.77"], "charge_on_the_first_reactants_atoms_e": -0.24}, {"what": "the reactants' complex", "enthalpy_over_the_free_reactants_at_298_K_kJ_mol": {"ωB97M-V": -35.8, "PW6B95-D3(BJ)": -47.1, "PBE0-D3(BJ)": -47.1, "r²SCAN-D4": -60.5, "range": "24.7 kJ/mol, 52% of their mean size", "signs": "agree"}, "entropy_at_298_K_J_mol_K": -121.1, "parting": ["Cr–Cl 2.09 Å, order 1.09", "Al–H 1.60 Å, order 0.93"], "forming": ["Cr–H 3.42 Å, order 0.03", "Al–Cl 4.67 Å, order 0.00"], "other_bonds_between_the_two": ["O–Al 2.06 Å, order 0.33"], "charge_on_the_first_reactants_atoms_e": 0.2}]}], "rates": {"°C": [100, 200, 300, 400], "log10_rate_constant_cm3_per_molecule_and_s": {"ωB97M-V": [-11.4, -11.7, -11.9, -12.0], "PW6B95-D3(BJ)": [-10.7, -11.2, -11.4, -11.6], "PBE0-D3(BJ)": [-10.7, -11.2, -11.4, -11.6], "r²SCAN-D4": [-10.4, -10.9, -11.2, -11.4], "CCSD(T)": [-11.4, -11.7, -11.9, -12.0], "range": [1.0, 0.8, 0.7, 0.6]}, "ωB97M-V_log10_chance_per_collision": [-2.0, -2.4, -2.6, -2.8], "ωB97M-V_limited_at_300_°C_by": "a saddle", "ωB97M-V_tunnelling_factor_at_the_highest_saddle": [1.0, 1.0, 1.0, 1.0]}, "doubts": ["Some of these results are doubtful; see the notes after them."], "notes_on_the_results": {"doubts": ["In ωB97X-D3(BJ) CrH(O)2Cl has a singlet form at least 148 kJ/mol lower, in which a new H–O bond has formed and a ligand has left the Cr, so it may not last.", "Its highest saddle lies below the free reactants in electronic energy, where transition-state theory overstates the rate. No barrier was sought on the way into the complex before it.", "At 100 °C and 1 bar a complex's free energy in ωB97M-V is 79 kJ/mol under both the free reactants' and the products'. So once collisions have cooled it the pair can be held there, and the products may come far more slowly than this rate, which counts only free reactants."]}, "run_times": ["search over shapes, conformers and spins, with the learned potential OrbMol-v2, 4 runs (4 to 5 atoms): 13 to 19 s each on 4 vCPUs (AMD EPYC, Intel Xeon).", "ωB97X-D3(BJ) relaxations and vibrations, and single points in four functionals, in PySCF, 4 runs (5 atoms): 128 to 1,545 s each on 8 vCPUs (AMD EPYC, Intel Xeon).", "ωB97X-D3(BJ) relaxations and vibrations, and single points in four functionals, in PySCF, 2 runs (4 atoms): 15 to 25 s each on 4 vCPUs (AMD EPYC).", "search for a reaction's path, with the learned potential OrbMol-v2, 2 runs (9 atoms): 358 to 394 s each on 16 vCPUs (AMD EPYC).", "ωB97X-D3(BJ) saddle search and vibrations, and single points in four functionals, in PySCF (9 atoms): 1,310 s on 8 vCPUs (AMD EPYC).", "ωB97X-D3(BJ) relaxation of a complex, its vibrations, and single points in four functionals, in PySCF, 2 runs (9 atoms): 413 to 690 s each on 8 vCPUs (AMD EPYC).", "CCSD(T) in a triple-zeta basis, and MP2 in that and a quadruple-zeta one, in PySCF (9 atoms): 1,045 s on 16 vCPUs (AMD EPYC).", "CCSD(T) in a triple-zeta basis, and MP2 in that and a quadruple-zeta one, in PySCF, 2 runs (5 atoms): 278 to 375 s each on 8 vCPUs (AMD EPYC).", "CCSD(T) in a triple-zeta basis, and MP2 in that and a quadruple-zeta one, in PySCF, 2 runs (4 atoms): 7 to 17 s each on 4 vCPUs (AMD EPYC)."]}